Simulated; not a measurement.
{"property": "how strain changes a point defect's energies", "host": "diamond", "formula": "C", "defect": "N on a site of C paired with Si on a site of C", "symbol": "N_C–Si_C", "method": "Plane-wave PAW DFT, in a supercell of 256 sites with one k-point away from Γ, Gaussian smearing of 0.01 eV and no symmetry, at 0 K and without vibrations, dispersion or spin–orbit coupling. Each charge starts from its own lowest site, structure and spin, which a search of many sites, rebonded shapes and random moves had found in r²SCAN and HSE06, without strain and with an older build. HSE06 relaxed the atoms to 0.005 eV/Å without strain, and to 0.01 at each strain of the series. DD-r²SCAN and r²SCAN each moved the atoms again, without strain. Each method has its own lattice and elastic constants, and its cutoff's middle is 510 eV in HSE06, 570 eV in DD-r²SCAN and 570 eV in r²SCAN. DD-r²SCAN is a dielectric-dependent global hybrid on r²SCAN, whose 17.3% of exact exchange is the inverse of r²SCAN's optical permittivity. G₀W₀ gives only the slope of the host's gap, on r²SCAN's orbitals and lattice and among 6×6×6 k-points. Each relaxed cell was searched for lower electronic states, with an open shell's net spin held. A strained one starts from the unstrained structure and magnetic order, so another form may come lower under strain. Dipoles come from the stress less the perfect supercell's, averaged over the defect's own symmetry. Charged formation energies have Kumagai and Oba's correction, with r²SCAN's static permittivity and its slope in the strain. Their dipoles take the band edge's own slope, in place of the program's estimated offset.", "known_error": "Against measurements, and as a share of their mean size, HSE06 missed the volumes of 12 dopants in Si, Ge, GaAs and diamond by 20% on average, the pressure shifts of 16 levels in Si, Ge, GaAs and InP by 19%, and the traceless dipoles of 6 defects in Si and diamond by 26%, with every clear sign right. Most of those levels' shifts are largely the band's own. No other host was checked, and so no oxide or nitride.", "definitions": "Strain and stress are positive in tension. The conventional cell's a lies along x and its b in the plane of x and y, and tensors are listed as xx, yy, zz, yz, xz and xy. The elastic dipole is minus the formation energy's slope in the strain, with the atoms' chemical potentials fixed. The relaxation volume is that energy's slope in the pressure, where 1 Å³ is 6.24 meV/GPa. It's the crystal's change of volume at a fixed number of sites. An atom's listed neighbours are only its nearest, and may leave out bonds that are over about a tenth longer. A charged defect's values depend on where its electrons go, and have the Fermi level tied to the valence band's top unless they name the conduction band. Where a strain splits either edge, dipoles and slopes take its mean, while the series takes the highest valence state and the lowest conduction one. Under biaxial strain the crystal is a film on the named plane with a free face, and under uniaxial stress a bar along the named direction with free sides, both by linear elasticity. Slopes are for the printed orientation under each equivalent plane or direction. The series takes at each sign the one that lowers the energy most, as if the defect could turn. Each charge is oriented and turned by itself, so the difference of two charges' printed slopes needn't be a level's.", "notes": [], "host_crystal": {"space_group": "Fd-3m", "a_b_c_Å": {"HSE06": [3.546, 3.546, 3.546], "DD-r²SCAN": [3.546, 3.546, 3.546], "r²SCAN": [3.56, 3.56, 3.56]}, "volume_per_atom_Å3": {"HSE06": 5.57, "DD-r²SCAN": 5.57, "r²SCAN": 5.64}, "bulk_modulus_GPa": {"HSE06": 470, "DD-r²SCAN": 471, "r²SCAN": 451}, "elastic_constants_in_HSE06_GPa": {"C11": 1138, "C12": 137, "C44": 609}, "band_gap_eV": {"HSE06": 5.33, "DD-r²SCAN": 5.62, "r²SCAN": 4.36}, "gap_under_pressure_meV_per_GPa": {"HSE06": 5.3, "DD-r²SCAN": 5.5, "r²SCAN": 5.2, "G₀W₀": 6.2}, "dipole_to_add_per_unit_charge_for_the_conduction_band_in_HSE06_eV": [2.5, 2.5, 2.5, 0.0, 0.0, 0.0]}, "states": [{"charge": 1, "net_spin_μB": 0, "structure_in_HSE06": {"point_group_within_0.04_Å": "3m", "in_words": "One N has 3 C at 1.52 Å and 1 Si at 1.72 Å, and lies 0.17 Å from a site of C, which in the perfect crystal has 4 neighbours at a mean 1.53 Å. One Si has 3 C at 1.72 Å and 1 N at 1.72 Å, and lies on a site of C, which in the perfect crystal has 4 neighbours at a mean 1.53 Å.", "nearest_atoms_Å": ["N -0.50 0.50 -0.50", "Si 0.50 -0.50 0.50", "C -1.32 -0.48 -1.32", "C 0.48 1.32 -1.32", "C -1.32 1.32 0.48", "C -0.52 -1.47 1.47", "C 1.47 0.52 1.47", "C 1.47 -1.47 -0.52"]}, "Bader_charges_and_volumes_in_HSE06": "N -1.35 e and 7.7 Å³; Si +3.06 e and 2.9 Å³", "elastic_dipole_eV": {"HSE06": [24.2, 24.2, 24.2, 1.0, -1.0, 1.0], "DD-r²SCAN": [24.4, 24.4, 24.4, 1.1, -1.1, 1.1], "r²SCAN": [24.0, 24.0, 24.0, 1.1, -1.1, 1.1]}, "relaxation_volume_Å3": {"HSE06": 8.2, "DD-r²SCAN": 8.3, "r²SCAN": 8.5}, "relaxation_volume_with_the_Fermi_level_at_the_conduction_band_Å3": {"HSE06": 9.1, "DD-r²SCAN": 9.2, "r²SCAN": 9.4}, "slopes_of_the_formation_energy": {"meV_per_%_of_biaxial_strain": {"(0 0 1), (0 1 0), (1 0 0)": {"HSE06": -425, "DD-r²SCAN": -434, "r²SCAN": -429}}, "meV_per_%_of_strain_under_uniaxial_stress": {"[1 1 0], [1 0 -1], [0 1 1]": {"HSE06": -221, "DD-r²SCAN": -226, "r²SCAN": -223}, "[1 -1 0], [1 0 1], [0 1 -1]": {"HSE06": -200, "DD-r²SCAN": -204, "r²SCAN": -200}}}}, {"charge": 0, "net_spin_μB": 1, "structure_in_HSE06": {"point_group_within_0.04_Å": "m", "in_words": "One N has 2 C at 1.43 Å and 1 Si at 1.64 Å, and lies 0.31 Å from a site of C, which in the perfect crystal has 4 neighbours at a mean 1.53 Å. One Si has 1 N at 1.64 Å and 3 C at 1.73 Å, and lies on a site of C, which in the perfect crystal has 4 neighbours at a mean 1.53 Å. The largest moments, in μB, are 0.45 on C and 0.18 on N.", "nearest_atoms_Å": ["N -0.41 0.58 -0.41", "Si 0.41 -0.58 0.41", "C 0.45 1.26 -1.33", "C -1.33 1.26 0.45", "C -0.56 -1.59 1.41", "C 1.41 -1.59 -0.56", "C 1.43 0.38 1.43", "C -1.48 -0.79 -1.48"]}, "Bader_charges_and_volumes_in_HSE06": "N -1.53 e and 8.1 Å³; Si +3.08 e and 2.9 Å³", "elastic_dipole_eV": {"HSE06": [26.2, 36.6, 26.2, 8.7, 2.7, 8.7], "DD-r²SCAN": [26.5, 36.9, 26.5, 8.9, 3.0, 8.9], "r²SCAN": [25.8, 35.9, 25.8, 8.7, 3.0, 8.7]}, "relaxation_volume_Å3": {"HSE06": 10.1, "DD-r²SCAN": 10.2, "r²SCAN": 10.4}, "slopes_of_the_formation_energy": {"meV_per_%_of_biaxial_strain": {"(0 0 1), (1 0 0)": {"HSE06": -565, "DD-r²SCAN": -575, "r²SCAN": -562}, "(0 1 0)": {"HSE06": -436, "DD-r²SCAN": -448, "r²SCAN": -439}}, "meV_per_%_of_strain_under_uniaxial_stress": {"[1 1 0], [0 1 1]": {"HSE06": -368, "DD-r²SCAN": -375, "r²SCAN": -365}, "[1 -1 0], [0 1 -1]": {"HSE06": -192, "DD-r²SCAN": -195, "r²SCAN": -189}, "[1 0 -1]": {"HSE06": -189, "DD-r²SCAN": -191, "r²SCAN": -186}, "[1 0 1]": {"HSE06": -243, "DD-r²SCAN": -252, "r²SCAN": -247}}}}, {"charge": -1, "net_spin_μB": 0, "structure_in_HSE06": {"point_group_within_0.04_Å": "m", "in_words": "One N has 2 C at 1.37 Å and 1 Si at 1.61 Å, and lies 0.55 Å from a site of C, which in the perfect crystal has 4 neighbours at a mean 1.53 Å. One Si has 1 N at 1.61 Å and 3 C at 1.74 to 1.83 Å, and lies 0.27 Å from a site of C, which in the perfect crystal has 4 neighbours at a mean 1.53 Å.", "nearest_atoms_Å": ["N -0.30 0.69 -0.30", "Si 0.30 -0.69 0.30", "C 0.51 1.21 -1.28", "C -1.28 1.21 0.51", "C -0.53 -1.71 1.44", "C 1.44 -1.71 -0.53", "C 1.42 0.22 1.42"]}, "Bader_charges_and_volumes_in_HSE06": "N -1.72 e and 7.8 Å³; Si +3.05 e and 3.0 Å³", "elastic_dipole_eV": {"HSE06": [20.1, 50.9, 20.1, 12.6, -5.4, 12.6], "DD-r²SCAN": [20.3, 51.6, 20.3, 12.9, -5.2, 12.9], "r²SCAN": [20.4, 49.7, 20.4, 12.7, -4.2, 12.7]}, "relaxation_volume_Å3": {"HSE06": 10.3, "DD-r²SCAN": 10.5, "r²SCAN": 10.7}, "relaxation_volume_with_the_Fermi_level_at_the_conduction_band_Å3": {"HSE06": 9.5, "DD-r²SCAN": 9.6, "r²SCAN": 9.9}, "slopes_of_the_formation_energy": {"meV_per_%_of_biaxial_strain": {"(0 0 1), (1 0 0)": {"HSE06": -662, "DD-r²SCAN": -674, "r²SCAN": -657}, "(0 1 0)": {"HSE06": -279, "DD-r²SCAN": -292, "r²SCAN": -301}}, "meV_per_%_of_strain_under_uniaxial_stress": {"[1 1 0], [0 1 1]": {"HSE06": -455, "DD-r²SCAN": -464, "r²SCAN": -453}, "[1 -1 0], [0 1 -1]": {"HSE06": -201, "DD-r²SCAN": -203, "r²SCAN": -195}, "[1 0 -1]": {"HSE06": -193, "DD-r²SCAN": -197, "r²SCAN": -191}, "[1 0 1]": {"HSE06": -83, "DD-r²SCAN": -92, "r²SCAN": -106}}}}], "levels": [{"transition": "(+1/0)", "above_the_valence_band_eV": {"HSE06": 3.48, "DD-r²SCAN": 3.44, "r²SCAN": 2.75}, "growth_of_its_distance_from_the_valence_band_meV_per_GPa": {"HSE06": 12, "DD-r²SCAN": 12, "r²SCAN": 11}, "growth_of_its_distance_from_the_conduction_band_meV_per_GPa": {"HSE06": -6, "DD-r²SCAN": -6, "r²SCAN": -6}}, {"transition": "(0/-1)", "above_the_valence_band_eV": {"HSE06": 4.19, "DD-r²SCAN": 4.42, "r²SCAN": 3.71}, "growth_of_its_distance_from_the_valence_band_meV_per_GPa": {"HSE06": 1, "DD-r²SCAN": 2, "r²SCAN": 2}, "growth_of_its_distance_from_the_conduction_band_meV_per_GPa": {"HSE06": 4, "DD-r²SCAN": 4, "r²SCAN": 3}}], "agreement_of_the_methods": "Each of the defect's volumes and slopes has 3 methods. Of the 22 that aren't close to zero, they agree on every sign, and their range is a median 3% of the largest size. They agree on the order of the charges' volumes.", "series_in_HSE06": {"hydrostatic_pressure": {"volume_change_%": [-1.5, 0.0, 1.5], "pressure_GPa": [7.27, 0.0, -6.85], "band_gap_eV": [5.366, 5.328, 5.291], "charge_+1": {"change_in_formation_energy_meV": [367, 0, -358], "the_same_at_the_conduction_band_meV": [405, 0, -395], "mean_distance_from_N_to_its_3_nearest_C_Å": [1.514, 1.522, 1.531], "mean_distance_from_Si_to_its_3_nearest_C_Å": [1.707, 1.715, 1.722]}, "charge_0": {"change_in_formation_energy_meV": [450, 0, -441], "mean_distance_from_N_to_its_2_nearest_C_Å": [1.424, 1.43, 1.436], "mean_distance_from_Si_to_its_1_nearest_N_Å": [1.638, 1.644, 1.65]}, "charge_-1": {"change_in_formation_energy_meV": [460, 0, -453], "mean_distance_from_N_to_its_2_nearest_C_Å": [1.367, 1.373, 1.378], "mean_distance_from_Si_to_its_1_nearest_N_Å": [1.61, 1.615, 1.621]}, "(+1/0)_above_the_valence_band_eV": [3.561, 3.478, 3.396], "(0/-1)_above_the_valence_band_eV": [4.2, 4.19, 4.178]}, "biaxial_strain_on_(0 0 1)_unless_another_is_named": {"strain_%": [-2.0, -1.0, 0.0, 1.0, 2.0], "stress_GPa": [-26.73, -12.88, 0.0, 11.97, 23.08], "volume_change_per_unit_strain": 1.76, "band_gap_eV": [5.069, 5.2, 5.328, 4.952, 4.591], "rise_of_the_valence_top_beyond_its_mean_slope_meV": [146, 69, 0, 130, 254], "what_spin–orbit_coupling_would_add_to_that_rise_meV": [0, 0, 0, -5, -5], "charge_+1": {"change_in_formation_energy_meV": [1001, 496, 0, -294, -590], "the_same_at_the_conduction_band_meV": [742, 368, 0, -670, -1327], "mean_distance_from_N_to_its_3_nearest_C_Å": [1.503, 1.512, 1.522, 1.532, 1.542], "mean_distance_from_Si_to_its_3_nearest_C_Å": [1.697, 1.706, 1.715, 1.723, 1.732]}, "charge_0": {"plane": ["(0 1 0)", "(0 1 0)", null, "(0 0 1)", "(0 0 1)"], "change_in_formation_energy_meV": [855, 432, 0, -565, -1130], "mean_distance_from_N_to_its_2_nearest_C_Å": [1.409, 1.42, 1.43, 1.435, 1.44], "mean_distance_from_Si_to_its_1_nearest_N_Å": [1.636, 1.64, 1.644, 1.653, 1.661]}, "charge_-1": {"plane": ["(0 1 0)", "(0 1 0)", null, "(0 0 1)", "(0 0 1)"], "change_in_formation_energy_meV": [357, 195, 0, -790, -1569], "mean_distance_from_N_to_its_2_nearest_C_Å": [1.353, 1.362, 1.373, 1.377, 1.381], "mean_distance_from_Si_to_its_1_nearest_N_Å": [1.611, 1.614, 1.615, 1.625, 1.635]}, "(+1/0)_above_the_valence_band_eV": [3.332, 3.414, 3.478, 3.207, 2.938], "(0/-1)_above_the_valence_band_eV": [3.693, 3.953, 4.19, 3.966, 3.752]}, "uniaxial_stress_along_[1 1 0]_unless_another_is_named": {"strain_%": [-1.0, 0.0, 1.0], "stress_GPa": [-12.67, 0.0, 11.93], "volume_change_per_unit_strain": 0.87, "band_gap_eV": [5.247, 5.328, 5.13], "rise_of_the_valence_top_beyond_its_mean_slope_meV": [52, 0, 63], "what_spin–orbit_coupling_would_add_to_that_rise_meV": [-4, 0, -4], "charge_+1": {"direction": ["[1 -1 0]", null, "[1 1 0]"], "change_in_formation_energy_meV": [252, 0, -158], "the_same_at_the_conduction_band_meV": [171, 0, -356], "mean_distance_from_N_to_its_3_nearest_C_Å": [1.519, 1.522, 1.529], "mean_distance_from_Si_to_its_3_nearest_C_Å": [1.711, 1.715, 1.72]}, "charge_0": {"direction": ["[1 0 -1]", null, "[1 1 0]"], "change_in_formation_energy_meV": [189, 0, -371], "mean_distance_from_N_to_its_2_nearest_C_Å": [1.422, 1.43, 1.432], "mean_distance_from_Si_to_its_1_nearest_N_Å": [1.642, 1.644, 1.646]}, "charge_-1": {"direction": ["[1 0 1]", null, "[1 1 0]"], "change_in_formation_energy_meV": [15, 0, -522], "mean_distance_from_N_to_its_2_nearest_C_Å": [1.369, 1.373, 1.375], "mean_distance_from_Si_to_its_1_nearest_N_Å": [1.616, 1.615, 1.618]}, "(+1/0)_above_the_valence_band_eV": [3.415, 3.478, 3.265], "(0/-1)_above_the_valence_band_eV": [4.016, 4.19, 4.039]}}, "run_times": ["HSE06 relaxation and search for lower states of the perfect supercell, in the DFT code (256 atoms): 982 s on 8 vCPUs (AMD EPYC).", "HSE06 relaxation and search for lower states, in the DFT code, 3 runs (256 atoms): 26 to 43 s each on one H100.", "HSE06 relaxations and searches for lower states under strain of the perfect supercell, in the DFT code, 5 runs (256 atoms): 34 to 77 s each on one H200.", "HSE06 relaxations and searches for lower states under strain, in the DFT code, 3 runs (256 atoms): 143 to 239 s each on one H100.", "HSE06 relaxations and searches for lower states under strain of the perfect supercell, in the DFT code, 2 runs (256 atoms): 44 to 67 s each on one H100.", "DD-r²SCAN relaxation and search for lower states of the perfect supercell, in the DFT code (256 atoms): 31 s on one H200.", "DD-r²SCAN relaxation and search for lower states, in the DFT code, 3 runs (256 atoms): 31 to 38 s each on one H100.", "r²SCAN relaxation and search for lower states of the perfect supercell, in the DFT code (256 atoms): 198 s on 8 vCPUs (AMD EPYC).", "r²SCAN relaxation and search for lower states, in the DFT code, 3 runs (256 atoms): 140 to 652 s each on 8 vCPUs (AMD EPYC, AMD EPYC 9755, Intel Xeon)."]}